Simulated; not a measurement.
{"formula": "FrAs4O6Cl", "space_group": "P6/mmm", "property": "orbital make-up of the electronic states", "method": {"name": "r²SCAN+rVV10, with Löwdin's projections of the states", "program": "our DFT code", "known_error": "In our tests on 61 crystals, our DFT code and VASP agreed within 0.05 eV on a centre and 1 point on a share nine times in ten, but another choice of orbitals often changes a share by 10 to 60% of itself, and typically moves a centre by 0.1 eV, or by 0.3 for an early metal's d and 0.7 for a metal's p."}, "notes": ["Our DFT code projects the states on free atoms' orbitals, made orthogonal by Löwdin's method, and our own script averages over energy, so counts and shares are approximate.", "A shell's centre is the mean energy of the middle 80% of its filled states, over all its element's atoms, and its marks are the means around their 10% and 90% points. Its count includes its share of the bonds, so a formally empty shell has one too.", "What a shell has below the lowest energy that is counted, as in the 2s bands of N, O and F, is left out, so its count can be short.", "Energies are from the valence-band top, and states are counted down to −12 eV, or −17 for As 4s. A shell may have gaps between its marks, so its centre is a mean and needn't be a level. Weight in a distant band can pull a mark far out, and the centre too.", "The shares of the highest filled and the lowest empty state are means over any states that are degenerate with them. Those within 0.3 eV can differ, since a flatter band nearby can outweigh that state.", "The rest of the states lies in shells that aren't named, such as most elements' outer s, or in no orbital, as between the atoms. Most metals' empty p shells aren't projected on, so their neighbours' counts and shares take in part of that weight.", "The values leave out spin–orbit coupling.", "The remaining notes are on the crystal's structure and ground state.", "Nearly all the compounds of Fr from which the hull is built are copies of like elements' compounds, so a missing competing phase is likelier than usual.", "The gap in r²SCAN+rVV10 is typically 20 to 30% too narrow, by our tests."], "structure": {"cell": {"a": 5.261, "c": 9.635}, "sites": [["Fr", "1a", 0, 0, 0], ["As", "4h", "1/3", "2/3", 0.3124], ["O", "6i", 0.5, 0, 0.2114], ["Cl", "1b", 0, 0, 0.5]], "relaxed_in": "r²SCAN+rVV10", "starting_structure": "a guess, made by putting other elements into another crystal's structure, with its cell estimated from like compounds, by learned potentials and a fit to DFT's volumes"}, "values": {"filled_shells": {"As 4s": {"electrons_per_atom": 1.4, "centre_eV": -7.08, "lower_mark_eV": -11.2, "upper_mark_eV": -0.5}, "As 4p": {"electrons_per_atom": 1.7, "centre_eV": -4.14, "lower_mark_eV": -6.6, "upper_mark_eV": -0.8}, "O 2p": {"electrons_per_atom": 4.9, "centre_eV": -3.63, "lower_mark_eV": -7.8, "upper_mark_eV": -1.2}, "Cl 3p": {"electrons_per_atom": 5.7, "centre_eV": -0.97, "lower_mark_eV": -1.9, "upper_mark_eV": -0.2}}, "shares_within_0.3_eV_of_the_valence_band_top_percent": {"Cl 3p": 43, "O 2p": 29, "As 4s": 15, "As 4p": 10, "the rest": 3}, "shares_within_0.3_eV_of_the_conduction_band_bottom_percent": {"As 4p": 56, "O 2p": 23, "As 4s": 2, "the rest": 19}, "shares_of_the_highest_filled_state_percent": {"Cl 3p": 60, "O 2p": 18, "As 4s": 12, "As 4p": 8, "the rest": 2}, "shares_of_the_lowest_empty_state_percent": {"As 4p": 51, "As 4s": 14, "O 2p": 3, "the rest": 32}}, "ground_state": {"method": "r²SCAN+rVV10", "program": "our DFT code", "energy_above_hull_meV_per_atom": 0, "magnetic_order": "none"}, "run_times": {"this_property": ["Our DFT code, r²SCAN+rVV10 single point with density of states (12 atoms, 108 k-points, 864-point k-mesh for the density of states): 17 s on 16 vCPUs (Intel Xeon)."]}}